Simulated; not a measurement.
{"series": "Diffusion of the Al interstitial along interfaces of IrAl (CsCl type)", "what_changes": "the liner or cap", "about": "These values are gathered from the members' own records, and the series may have further members that aren't given here. A pair of members is compared in the methods that have both. The methods disagree on it if two put it in opposite orders, each by more than any stated margin, and it's otherwise too close to tell if one is within that margin. Signs are counted likewise. A percentage is null where the mean size is within the margin. Agreement between methods doesn't show that they're right.", "quantities": [{"quantity": "migration barrier in the easiest direction, in eV", "methods_and_checks": ["r²SCAN forms and saddles in the DFT code, from a learned potential's search, with the other methods as single points on those structures, scaled to their own lattices. They're at 0 K, with one defect in a small periodic cell. Each migration barrier counts from the lowest state in its own cell, so an interface that binds the mover can have a higher one than the crystal and still carry more. A migration barrier leaves out the cost of forming the defect. Antisites weren't sought beside a guest, while one of the host's own defects stands for any small group that was found with that atom less or more. Guests weren't tried inside the liner or cap. This sort missed its lab check, of activation energies along wires' interfaces. Differences between liners or caps were off by 0.39 eV, or 128% of their measured size. Real liners and caps are often amorphous, and ours are crystals."], "members": [{"member": "coincidence interface of IrAl(110) with O-terminated α-quartz SiO2(0001)", "note": "The clean interface already has Ir on sites of the crystal's Al (1.3 to 1.4 Å from the plane). Sites here are named by their atoms in the clean cell. So a guest or vacancy in such an atom's place is really on the other sublattice, and its binding includes that antisite's removal, while the other element in its place restores the crystal's order.", "r²SCAN": 2.06, "PBEsol": 2.22, "RPBE": 1.9}, {"member": "coincidence interface of IrAl(110) with Ta-terminated WC-type TaN(0001)", "r²SCAN": 1.82, "PBEsol": 1.67, "RPBE": 1.58}], "agreement": {"margin": 0.05, "all methods": {"on_each_member's_sign": {"agree": 2, "disagree": 0}, "on_each_pair's_order": {"agree": 1, "disagree": 0}}, "PBEsol against r²SCAN": {"on_each_member's_sign": {"agree": 2, "disagree": 0}, "on_each_pair's_order": {"agree": 1, "disagree": 0}, "mean_difference": 0.005, "mean_absolute_difference_as_percent_of_the_mean_size": 8.0, "mean_absolute_difference_in_changes_between_members_as_percent_of_their_mean_size": 129.2}, "RPBE against r²SCAN": {"on_each_member's_sign": {"agree": 2, "disagree": 0}, "on_each_pair's_order": {"agree": 1, "disagree": 0}, "mean_difference": -0.2, "mean_absolute_difference_as_percent_of_the_mean_size": 10.3, "mean_absolute_difference_in_changes_between_members_as_percent_of_their_mean_size": 33.3}}}, {"quantity": "segregation energy of the lowest state, in eV (negative where it's bound)", "methods_and_checks": ["r²SCAN forms and saddles in the DFT code, from a learned potential's search, with the other methods as single points on those structures, scaled to their own lattices. They're at 0 K, with one defect in a small periodic cell. Each migration barrier counts from the lowest state in its own cell, so an interface that binds the mover can have a higher one than the crystal and still carry more. A migration barrier leaves out the cost of forming the defect. Antisites weren't sought beside a guest, while one of the host's own defects stands for any small group that was found with that atom less or more. Guests weren't tried inside the liner or cap. This sort missed its lab check, of activation energies along wires' interfaces. Differences between liners or caps were off by 0.39 eV, or 128% of their measured size. Real liners and caps are often amorphous, and ours are crystals. The perfect crystal's energy, from which a segregation energy counts, is corrected to a cell of 432 sites, by r²SCAN's change there, in every method. "], "members": [{"member": "coincidence interface of IrAl(110) with O-terminated α-quartz SiO2(0001)", "note": "The clean interface already has Ir on sites of the crystal's Al (1.3 to 1.4 Å from the plane). Sites here are named by their atoms in the clean cell. So a guest or vacancy in such an atom's place is really on the other sublattice, and its binding includes that antisite's removal, while the other element in its place restores the crystal's order.", "r²SCAN": -10.54, "PBEsol": -10.18, "RPBE": -9.16}, {"member": "coincidence interface of IrAl(110) with Ta-terminated WC-type TaN(0001)", "r²SCAN": -3.78, "PBEsol": -3.66, "RPBE": -3.35}], "agreement": {"margin": 0.05, "all methods": {"on_each_member's_sign": {"agree": 2, "disagree": 0}, "on_each_pair's_order": {"agree": 1, "disagree": 0}}, "PBEsol against r²SCAN": {"on_each_member's_sign": {"agree": 2, "disagree": 0}, "on_each_pair's_order": {"agree": 1, "disagree": 0}, "mean_difference": 0.24, "mean_absolute_difference_as_percent_of_the_mean_size": 3.4, "mean_absolute_difference_in_changes_between_members_as_percent_of_their_mean_size": 3.6}, "RPBE against r²SCAN": {"on_each_member's_sign": {"agree": 2, "disagree": 0}, "on_each_pair's_order": {"agree": 1, "disagree": 0}, "mean_difference": 0.905, "mean_absolute_difference_as_percent_of_the_mean_size": 12.6, "mean_absolute_difference_in_changes_between_members_as_percent_of_their_mean_size": 14.1}}}, {"quantity": "migration barrier in the easiest direction less the perfect crystal's, in eV", "methods_and_checks": ["r²SCAN forms and saddles in the DFT code, from a learned potential's search, with the other methods as single points on those structures, scaled to their own lattices. They're at 0 K, with one defect in a small periodic cell. Each migration barrier counts from the lowest state in its own cell, so an interface that binds the mover can have a higher one than the crystal and still carry more. A migration barrier leaves out the cost of forming the defect. Antisites weren't sought beside a guest, while one of the host's own defects stands for any small group that was found with that atom less or more. Guests weren't tried inside the liner or cap. This sort missed its lab check, of activation energies along wires' interfaces. Differences between liners or caps were off by 0.39 eV, or 128% of their measured size. Real liners and caps are often amorphous, and ours are crystals."], "members": [{"member": "coincidence interface of IrAl(110) with O-terminated α-quartz SiO2(0001)", "note": "The clean interface already has Ir on sites of the crystal's Al (1.3 to 1.4 Å from the plane). Sites here are named by their atoms in the clean cell. So a guest or vacancy in such an atom's place is really on the other sublattice, and its binding includes that antisite's removal, while the other element in its place restores the crystal's order.", "r²SCAN": 1.48, "PBEsol": 1.71, "RPBE": 1.4}, {"member": "coincidence interface of IrAl(110) with Ta-terminated WC-type TaN(0001)", "r²SCAN": 1.23, "PBEsol": 1.17, "RPBE": 1.07}], "agreement": {"margin": 0.05, "all methods": {"on_each_member's_sign": {"agree": 2, "disagree": 0}, "on_each_pair's_order": {"agree": 1, "disagree": 0}}, "PBEsol against r²SCAN": {"on_each_member's_sign": {"agree": 2, "disagree": 0}, "on_each_pair's_order": {"agree": 1, "disagree": 0}, "mean_difference": 0.085, "mean_absolute_difference_as_percent_of_the_mean_size": 10.7, "mean_absolute_difference_in_changes_between_members_as_percent_of_their_mean_size": 116.0}, "RPBE against r²SCAN": {"on_each_member's_sign": {"agree": 2, "disagree": 0}, "on_each_pair's_order": {"agree": 1, "disagree": 0}, "mean_difference": -0.12, "mean_absolute_difference_as_percent_of_the_mean_size": 8.9, "mean_absolute_difference_in_changes_between_members_as_percent_of_their_mean_size": 32.0}}}, {"quantity": "activation energy of that mover's dilute flux in the easiest direction less the perfect crystal's, in eV (with the segregation energy counted)", "methods_and_checks": ["r²SCAN forms and saddles in the DFT code, from a learned potential's search, with the other methods as single points on those structures, scaled to their own lattices. They're at 0 K, with one defect in a small periodic cell. Each migration barrier counts from the lowest state in its own cell, so an interface that binds the mover can have a higher one than the crystal and still carry more. A migration barrier leaves out the cost of forming the defect. Antisites weren't sought beside a guest, while one of the host's own defects stands for any small group that was found with that atom less or more. Guests weren't tried inside the liner or cap. This sort missed its lab check, of activation energies along wires' interfaces. Differences between liners or caps were off by 0.39 eV, or 128% of their measured size. Real liners and caps are often amorphous, and ours are crystals. The perfect crystal's energy, from which a segregation energy counts, is corrected to a cell of 432 sites, by r²SCAN's change there, in every method. "], "members": [{"member": "coincidence interface of IrAl(110) with O-terminated α-quartz SiO2(0001)", "note": "The clean interface already has Ir on sites of the crystal's Al (1.3 to 1.4 Å from the plane). Sites here are named by their atoms in the clean cell. So a guest or vacancy in such an atom's place is really on the other sublattice, and its binding includes that antisite's removal, while the other element in its place restores the crystal's order.", "r²SCAN": -9.06, "PBEsol": -8.47, "RPBE": -7.75}, {"member": "coincidence interface of IrAl(110) with Ta-terminated WC-type TaN(0001)", "r²SCAN": -2.55, "PBEsol": -2.49, "RPBE": -2.27}], "agreement": {"margin": 0.05, "all methods": {"on_each_member's_sign": {"agree": 2, "disagree": 0}, "on_each_pair's_order": {"agree": 1, "disagree": 0}}, "PBEsol against r²SCAN": {"on_each_member's_sign": {"agree": 2, "disagree": 0}, "on_each_pair's_order": {"agree": 1, "disagree": 0}, "mean_difference": 0.325, "mean_absolute_difference_as_percent_of_the_mean_size": 5.6, "mean_absolute_difference_in_changes_between_members_as_percent_of_their_mean_size": 8.1}, "RPBE against r²SCAN": {"on_each_member's_sign": {"agree": 2, "disagree": 0}, "on_each_pair's_order": {"agree": 1, "disagree": 0}, "mean_difference": 0.795, "mean_absolute_difference_as_percent_of_the_mean_size": 13.7, "mean_absolute_difference_in_changes_between_members_as_percent_of_their_mean_size": 15.8}}}]}